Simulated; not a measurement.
{"subject": "a clean grain boundary", "material": "HfN (rock salt)", "boundary": "Σ11 (332)[1-10] symmetric tilt boundary", "method": "Plane-wave PAW DFT in our DFT code, at 0 K, without vibrations or spin–orbit coupling. The cell is a periodic bicrystal of 104 atoms, with two equivalent boundaries about 13 Å apart. r²SCAN relaxed its atoms (to 0.01 eV/Å, from a shaken start in place of the program's test for saddles) and its third vector, with the other two held at r²SCAN's bulk lattice. The boundary's energy is the bicrystal's excess over the perfect crystal, on the same k-points in the plane. The work of separation is the energy to part one boundary into two faces in 2 times its repeat, so it has no plastic work and no larger reconstruction. The faces are as the cut leaves them, and may keep part of the boundary. They may also be rough, or rebuild within that repeat as they relax. r²SCAN relaxed the faces on a coarser mesh, and their energy is on one as fine as the bicrystal's. The values in PBEsol and RPBE are single points on r²SCAN's structures, scaled evenly to each method's own bulk volume. The bicrystal's mesh has 80 k-points, a Gaussian smearing of 0.15 eV is extrapolated to none, and the smooth cutoff's middle is 510 eV in r²SCAN, 480 eV in PBEsol and 480 eV in RPBE. The search for lower electronic states was on for these energies.", "search": "Potentials only proposed the structures. 2,882 trials, many with annealing, varied the grains' slide and the boundary's number of atoms, in repeats of up to 2 coincidence cells, at the crystal's own composition. Most ran on the learned potential NEP89, and the learned potential PET-MAD ranked the best. The first two searches, which were independent, did not end on the same energy. r²SCAN relaxed 4 candidates, and this is the lowest that ended soundly, or the simplest within 0.003 J/m² plus 0.7% of it. The cut is the weaker in r²SCAN of the two weakest that the potential found in 730 trials, in the boundary's own repeat and a larger one. It tried flat and wavy cuts, and others from annealing which side each atom goes to, on a fitted count of broken bonds.", "lab_check": "Our energies of conducting compounds' boundaries have no lab check, as we found no usable measurement.", "our_tests": "These are of samples from all our crystals. Of 62 boundaries searched again, about three times as long and from other seeds, 4 fell by 3 to 5% in energy and no other by over 1%. In 30, grains 1.7 times as thick changed the energy by 1.3% on average (at most 6.5%), and the excess volume by 0.03 Å (10% of its mean). Relaxing 13 again, with no symmetry and the program's own tolerances and test for saddles, left 12 within 0.5%, while one grain of the other transformed. On six, VASP's r²SCAN was within 3% of our DFT code's in the work of separation, and in the energy within 4%, or 0.003 J/m² for a twin of 0.02.", "doubts": ["Its work of separation is an upper bound, as a larger repeat or a further search may find a weaker cut.", "Some of these results are doubtful; see the notes after them."], "geometry": {"relation": "The upper grain is the lower one turned by 180° about the boundary's normal.", "disorientation_deg": 50.5, "lower_grain's_directions": {"x": "[1-10]", "y": "[11-3]"}, "r²SCAN_lattice_constants_A": [4.525, 4.525, 4.525], "in_series": ["symmetric tilt about [1-10], at 129.5° (the tilt angle, which is 0° on (001))", "the misorientation of the (113) twin, on other planes through [1-10], at 90° (the plane's inclination to (113))"]}, "boundary_energy_J_m2": {"r²SCAN": 1.538, "PBEsol": 1.958, "RPBE": 1.414}, "work_of_separation_J_m2": {"r²SCAN": 3.51, "PBEsol": 3.66, "RPBE": 2.67}, "agreement": "The methods agree on the sign of the boundary's energy, and span 35% of r²SCAN's value. The methods agree on the sign of the work of separation, and span 28% of r²SCAN's value.", "r²SCAN_plain_faces": {"about": "r²SCAN relaxed the perfect crystal's slab, 14 Å thick or more and in its smallest repeat, at the flat cut on this plane that the potential found weakest. Where the grains' planes differ, it's the mean of their two slabs. The work to those faces is the work of that cleaving less the boundary's energy.", "work_of_cleaving_the_perfect_crystal_J_m2": 4.92, "work_of_separation_to_those_faces_J_m2": 3.38}, "r²SCAN_form": {"about": "A bond joins unlike atoms within 2.83 Å, so any between like atoms go uncounted. An atom is disturbed if its nearest shells, of twelve or more atoms, lie, as a root mean square, over a tenth of the shortest bond from their places in either grain. A hole's radius is the distance from its middle to the nearest nucleus. Counts are for one boundary.", "excess_volume_A3_per_A2": 0.57, "repeat_in_coincidence_cells": 1, "repeat's_area_A2": 48.0, "the_boundary's_plane_is": "a glide plane", "disturbed_atoms_per_nm2": 54.1, "net_bonds_missing_per_nm2": 12.5, "bonds_cut_in_separation_per_nm2": 20.8, "shortest_distances_A": {"bicrystal": {"Hf–Hf": 2.94, "Hf–N": 2.09, "N–N": 2.61}, "bulk": {"Hf–Hf": 3.2, "Hf–N": 2.26, "N–N": 3.2}}, "roomiest_hole's_radius_A": {"bicrystal": 2.31, "bulk": 1.96}}, "r²SCAN_sites": {"about": "The 12 most disturbed of the boundary's unlike sites, and then the bulk's.", "columns": ["element", "height_over_the_boundary_A", "in_each_repeat", "bonds", "shortest_bond_A", "mean_bond_A", "voronoi_volume_A3", "bader_charge_e"], "rows": [["Hf", 1.85, 2, 6, 2.2, 2.31, 12.6, 1.84], ["Hf", 2.04, 2, 5, 2.11, 2.38, 15.8, 1.48], ["N", 1.85, 2, 4, 2.09, 2.11, 13.6, -1.77], ["N", 0.42, 2, 5, 2.15, 2.18, 12.1, -1.83], ["Hf", 1.43, 2, 5, 2.21, 2.28, 14.5, 1.72], ["N", 0.49, 2, 6, 2.21, 2.29, 11.9, -1.99], ["N", 3.0, 2, 6, 2.19, 2.28, 11.5, -1.94], ["N", 3.35, 2, 6, 2.23, 2.3, 12.0, -1.97], ["Hf", 0.74, 2, 6, 2.15, 2.19, 10.5, 2.18], ["N", 2.41, 2, 6, 2.22, 2.28, 11.9, -2.03], ["Hf", 0.86, 2, 5, 2.29, 2.31, 15.1, 1.55], ["Hf", 3.09, 2, 6, 2.09, 2.21, 10.7, 2.21], ["Hf", "bulk", null, 6, 2.26, 2.26, 11.6, 2.02], ["N", "bulk", null, 6, 2.26, 2.26, 11.6, -2.02]]}, "r²SCAN_other_forms": [{"repeat_in_coincidence_cells": 1, "boundary_energy_J_m2": 1.603, "excess_volume_A3_per_A2": 0.52}, {"repeat_in_coincidence_cells": 1, "boundary_energy_J_m2": 1.657, "excess_volume_A3_per_A2": 0.45}], "r²SCAN_structure": {"about": "The relaxed bicrystal, in Cartesian Å. One boundary lies at z = 13.12, and the other at about 0.", "cell": [[3.2, 0.0, 0.0], [0.0, 15.009, 0.0], [0.0, 0.0, 26.23]], "atoms": ["N 2.40 13.70 0.42", "N 0.80 1.36 0.49", "Hf 0.80 7.03 0.74", "Hf 2.40 9.79 0.86", "Hf 0.80 12.56 1.43", "N 0.80 5.18 1.85", "Hf 2.40 0.38 1.85", "Hf 0.80 3.08 2.04", "N 2.40 7.83 2.10", "N 0.80 10.48 2.41", "N 2.40 13.24 3.00", "Hf 2.40 5.71 3.09", "N 0.80 1.06 3.35", "Hf 0.80 8.54 3.48", "Hf 2.40 11.21 3.84", "N 2.40 3.74 3.89", "Hf 0.80 13.97 4.30", "N 0.80 6.52 4.51", "Hf 2.40 1.75 4.74", "N 2.40 9.20 4.92", "N 0.80 11.94 5.30", "Hf 0.80 4.43 5.43", "N 2.40 14.66 5.73", "Hf 2.40 7.17 5.94", "N 0.80 2.35 6.23", "Hf 0.80 9.91 6.35", "Hf 2.40 12.60 6.77", "N 2.40 5.15 6.88", "Hf 0.80 0.33 7.17", "N 0.80 7.85 7.38", "Hf 2.40 3.08 7.68", "N 2.40 10.58 7.81", "N 0.80 13.31 8.19", "Hf 0.80 5.75 8.38", "N 2.40 0.99 8.60", "Hf 2.40 8.55 8.81", "N 0.80 3.76 9.22", "Hf 0.80 11.30 9.27", "Hf 2.40 13.97 9.63", "N 2.40 6.45 9.77", "Hf 0.80 1.80 10.02", "N 0.80 9.27 10.12", "N 2.40 12.03 10.71", "N 0.80 14.69 11.01", "Hf 2.40 4.43 11.08", "Hf 0.80 7.13 11.27", "N 2.40 2.32 11.27", "Hf 2.40 9.96 11.68", "Hf 0.80 12.72 12.25", "Hf 2.40 0.47 12.37", "N 2.40 6.14 12.62", "N 0.80 8.81 12.69", "N 0.80 1.31 13.54", "N 2.40 13.65 13.61", "Hf 2.40 7.98 13.86", "Hf 0.80 5.22 13.98", "Hf 2.40 2.45 14.55", "N 2.40 9.83 14.96", "Hf 0.80 14.63 14.96", "Hf 2.40 11.93 15.15", "N 0.80 7.18 15.22", "N 2.40 4.52 15.52", "N 0.80 1.77 16.11", "Hf 0.80 9.30 16.21", "N 2.40 13.95 16.46", "Hf 2.40 6.46 16.60", "Hf 0.80 3.80 16.96", "N 0.80 11.27 17.01", "Hf 2.40 1.04 17.42", "N 2.40 8.49 17.63", "Hf 0.80 13.26 17.85", "N 0.80 5.80 18.04", "N 2.40 3.07 18.42", "Hf 2.40 10.58 18.55", "N 0.80 0.35 18.85", "Hf 0.80 7.84 19.06", "N 2.40 12.66 19.35", "Hf 2.40 5.10 19.46", "Hf 0.80 2.41 19.88", "N 0.80 9.86 20.00", "Hf 2.40 14.68 20.29", "N 2.40 7.16 20.50", "Hf 0.80 11.93 20.80", "N 0.80 4.43 20.93", "N 2.40 1.70 21.31", "Hf 2.40 9.26 21.49", "N 0.80 14.02 21.72", "Hf 0.80 6.46 21.93", "N 2.40 11.24 22.34", "Hf 2.40 3.71 22.39", "Hf 0.80 1.04 22.75", "N 0.80 8.56 22.88", "Hf 2.40 13.21 23.14", "N 2.40 5.74 23.23", "N 0.80 2.98 23.82", "N 2.40 0.32 24.13", "Hf 0.80 10.58 24.19", "Hf 2.40 7.88 24.38", "N 0.80 12.69 24.38", "Hf 0.80 5.05 24.80", "Hf 2.40 2.29 25.37", "Hf 0.80 14.53 25.49", "N 0.80 8.87 25.74", "N 2.40 6.20 25.81"]}, "notes_on_the_results": {"doubts": ["The grains are distorted even in their middles (an atom's neighbours lie up to 0.17 Å from their places), so the two boundaries interact. ", "Its other forms may differ from it only in their grains' thickness.", "In r²SCAN, PBEsol and RPBE the cleaved cell is spin-polarised."]}, "run_times": ["search for the boundary's low forms, on the learned potential NEP89 (in LAMMPS) and the learned potential PET-MAD, 4 runs: 1,202 to 1,493 s each on 16 vCPUs (AMD EPYC).", "r²SCAN relaxation of the bulk, in our DFT code (2 atoms): 20 s on 16 vCPUs (AMD EPYC).", "r²SCAN relaxation of one form of the boundary, with single points of it and of the perfect crystal, in our DFT code, 4 runs (100 to 104 atoms): 490 to 1,362 s each on 16 vCPUs (AMD EPYC, Intel Xeon).", "r²SCAN single points of the bicrystal and the perfect crystal, in our DFT code (104 atoms): 667 s on 32 vCPUs (AMD EPYC).", "search for the weakest cut, on the learned potential PET-MAD, 2 runs (104 to 208 atoms): 115 to 264 s each on 16 vCPUs (AMD EPYC, Intel Xeon).", "r²SCAN relaxation and single point of the cleaved cell, in our DFT code, 2 runs (104 atoms): 5,801 to 7,492 s each on 32 vCPUs (Intel Xeon).", "search for the weakest cut, by annealing on broken bonds and then on the learned potential PET-MAD, 2 runs (104 to 208 atoms): 243 to 671 s each on 16 vCPUs (AMD EPYC).", "r²SCAN relaxation and single point of the cleaved cell, in our DFT code, 3 runs (60 to 208 atoms): 148 to 1,165 s each on one H100.", "PBEsol relaxation of the bulk, in our DFT code (2 atoms): 17 s on 16 vCPUs (AMD EPYC).", "PBEsol single points of the bicrystal and the perfect crystal, in our DFT code (104 atoms): 28 s on one H100.", "PBEsol single point of the cleaved cell, in our DFT code (208 atoms): 141 s on one H100.", "RPBE relaxation of the bulk, in our DFT code (2 atoms): 18 s on 16 vCPUs (AMD EPYC).", "RPBE single points of the bicrystal and the perfect crystal, in our DFT code (104 atoms): 37 s on one H100.", "RPBE single point of the cleaved cell, in our DFT code (208 atoms): 214 s on one H100.", "r²SCAN single points of the bicrystal and the perfect crystal, in our DFT code, 2 runs (100 atoms): 42 to 85 s each on one H100.", "search for the perfect crystal's weakest flat cut, on the learned potential PET-MAD (60 atoms): 27 s on 8 vCPUs (Intel Xeon)."]}